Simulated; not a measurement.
{"formula": "FrH", "space_group": "Pm-3m", "property": "band gap", "method": {"name": "HSE06, without phonons or spin–orbit coupling, but for the values that name the coupling", "program": "dft", "known_error": "In our tests on 150 semiconductors to which it gave 1 to 4 eV, HSE06 missed the measured gap by 0.3 eV on average, and was up to about 1 eV too narrow in ionic ones."}, "notes": ["The change that spin–orbit coupling makes to the gap is from HSE06 made self-consistent with it.", "The remaining notes are on the crystal's structure and ground state.", "Nearly all the compounds of Fr from which the hull is built are copies of like elements' compounds, so a missing competing phase is likelier than usual."], "values": {"band_gap_eV": 3.26, "gap_type": "direct", "valence_top_at": "X", "conduction_bottom_at": "X", "least_direct_gap_eV": 3.26, "band_gap_with_spin_orbit_eV": 3.22, "least_direct_gap_with_spin_orbit_eV": 3.22}, "structure": {"cell": {"a": 3.884}, "sites": [["Fr", "1a", 0, 0, 0], ["H", "1b", 0.5, 0.5, 0.5]], "relaxed_in": "r²SCAN+rVV10", "starting_structure": "a guess, made by putting other elements into another crystal's structure, with its cell estimated from like compounds, by learned potentials and a fit to DFT's volumes"}, "ground_state": {"method": "r²SCAN+rVV10", "program": "dft", "energy_above_hull_meV_per_atom": 10, "band_gap_eV": 2.85, "band_gap_with_spin_orbit_eV": 2.83, "magnetic_order": "none"}, "notes_on_the_results": {"notes": ["The remaining notes are on the crystal's structure and ground state.", "The crystal lies 10 meV per atom above another structure of this formula, one built by analogy with a form of CsH, in space group Fm-3m."]}, "run_times": {"this_property": ["HSE06 single point (2 atoms, 256 k-points): 5 s on 16 vCPUs (Intel Xeon).", "HSE06 single point with band energies (2 atoms, 54 k-points, bands at 1 k-point): 6 s on 16 vCPUs (Intel Xeon).", "HSE06+SOC single point with band energies (2 atoms, 54 k-points, bands at 1 k-point): 22 s on 16 vCPUs (AMD EPYC).", "Together these used 8.8 vCPU-minutes."]}}